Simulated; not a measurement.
{"series": "On fluorinated wurtzite ZnO(10-10), with 11.9 F per nm², one Zn atom takes one NH₃ after another", "what_changes": "their number", "about": "These values are gathered from the members' own records, and the series may have further members that aren't given here. A pair of members is compared in the methods that have both. The methods disagree on it if two put it in opposite orders, each by more than any stated margin, and it's otherwise too close to tell if one is within that margin. Signs are counted likewise. A percentage is null where the mean size is within the margin. Agreement between methods doesn't show that they're right.", "quantities": [{"quantity": "the energy to take up the last ligand, in eV", "methods_and_checks": ["A model of a step in thermal atomic layer etching. Materials and reagents are varied systematically, so this pair needn't be a known or workable etch. Each value is the energy of its equation's right side less the left, so a large positive one is a very unfavourable step. What isn't in square brackets is a gas. Each gas is the one written molecule, though some would condense or form dimers, as those of Al and Ga do strongly. Plane-wave PAW DFT, with no zero-point terms. Learned potentials proposed the structures, r²SCAN+rVV10 converged them, and any other method is a single point on those. RPBE has no dispersion term, so can put a state that dispersion binds, as it does a large adsorbed molecule, far too high. This sort of step hasn't been checked against measurements on surfaces. With two or more ligands on the atom, one search alone can miss a far lower form. "], "members": [{"member": "1", "note": "[surface] + NH₃ → [Zn with 1 NH₃]. With 1 NH₃, 1 of the surface's own O has changed site. That state's energy includes this, on which the methods can differ much. The whole face can rebuild to a lower form.", "r²SCAN+rVV10": -1.63, "HSE06-D3(BJ)": -1.63, "rev-vdW-DF2": -1.58, "RPBE": -1.37, "ωB97M-V": -1.67}, {"member": "2", "note": "[Zn with 1 NH₃] + NH₃ → [Zn with 2 NH₃]. With 1 NH₃, 1 of the surface's own O has changed site. That state's energy includes this, on which the methods can differ much. With 2 NH₃, 1 of the surface's own O has changed site. That state's energy includes this, on which the methods can differ much. With 2 NH₃, the Zn atom has moved 4.2 Å from its site, and is already partly removed. The whole face can rebuild to a lower form.", "r²SCAN+rVV10": -1.29, "HSE06-D3(BJ)": -0.94, "rev-vdW-DF2": -0.85, "RPBE": 0.21, "ωB97M-V": -1.12}], "agreement": {"margin": 0.03, "all methods but RPBE": {"on_each_member's_sign": {"agree": 2, "disagree": 0}, "on_each_pair's_order": {"agree": 1, "disagree": 0}}, "all methods": {"on_each_member's_sign": {"agree": 1, "disagree": 1}, "on_each_pair's_order": {"agree": 1, "disagree": 0}}, "HSE06-D3(BJ) against r²SCAN+rVV10": {"on_each_member's_sign": {"agree": 2, "disagree": 0}, "on_each_pair's_order": {"agree": 1, "disagree": 0}, "mean_difference": 0.175, "mean_absolute_difference_as_percent_of_the_mean_size": 12.0, "mean_absolute_difference_in_changes_between_members_as_percent_of_their_mean_size": 102.9}, "rev-vdW-DF2 against r²SCAN+rVV10": {"on_each_member's_sign": {"agree": 2, "disagree": 0}, "on_each_pair's_order": {"agree": 1, "disagree": 0}, "mean_difference": 0.245, "mean_absolute_difference_as_percent_of_the_mean_size": 16.8, "mean_absolute_difference_in_changes_between_members_as_percent_of_their_mean_size": 114.7}, "ωB97M-V against r²SCAN+rVV10": {"on_each_member's_sign": {"agree": 2, "disagree": 0}, "on_each_pair's_order": {"agree": 1, "disagree": 0}, "mean_difference": 0.065, "mean_absolute_difference_as_percent_of_the_mean_size": 7.2, "mean_absolute_difference_in_changes_between_members_as_percent_of_their_mean_size": 61.8}, "RPBE against r²SCAN+rVV10": {"on_each_member's_sign": {"agree": 1, "disagree": 1}, "on_each_pair's_order": {"agree": 1, "disagree": 0}, "mean_difference": 0.88, "mean_absolute_difference_as_percent_of_the_mean_size": 60.3, "mean_absolute_difference_in_changes_between_members_as_percent_of_their_mean_size": 364.7}}}, {"quantity": "the energy for the atom to leave with its ligands, in eV", "methods_and_checks": ["A model of a step in thermal atomic layer etching. Materials and reagents are varied systematically, so this pair needn't be a known or workable etch. Each value is the energy of its equation's right side less the left, so a large positive one is a very unfavourable step. What isn't in square brackets is a gas. Each gas is the one written molecule, though some would condense or form dimers, as those of Al and Ga do strongly. Plane-wave PAW DFT, with no zero-point terms. Learned potentials proposed the structures, r²SCAN+rVV10 converged them, and any other method is a single point on those. RPBE has no dispersion term, so can put a state that dispersion binds, as it does a large adsorbed molecule, far too high. This sort of step hasn't been checked against measurements on surfaces. With two or more ligands on the atom, one search alone can miss a far lower form. "], "members": [{"member": "1", "note": "[Zn with 1 NH₃] → [vacancy] + ZnF₂(NH₃). With 1 NH₃, 1 of the surface's own O has changed site. That state's energy includes this, on which the methods can differ much. Around the vacancy, 1 of the surface's own O has changed site. That state's energy includes this, on which the methods can differ much. The whole face can rebuild to a lower form.", "r²SCAN+rVV10": 3.41, "HSE06-D3(BJ)": 3.29, "rev-vdW-DF2": 2.95, "RPBE": 2.12, "ωB97M-V": 3.41}, {"member": "2", "note": "[Zn with 2 NH₃] → [vacancy] + ZnF₂(NH₃)₂. With 2 NH₃, 1 of the surface's own O has changed site. That state's energy includes this, on which the methods can differ much. With 2 NH₃, the Zn atom has moved 4.2 Å from its site, and is already partly removed. Around the vacancy, 1 of the surface's own O has changed site. That state's energy includes this, on which the methods can differ much. The whole face can rebuild to a lower form.", "r²SCAN+rVV10": 3.84, "HSE06-D3(BJ)": 3.44, "rev-vdW-DF2": 3.09, "RPBE": 1.4, "ωB97M-V": 3.73}], "agreement": {"margin": 0.03, "all methods but RPBE": {"on_each_member's_sign": {"agree": 2, "disagree": 0}, "on_each_pair's_order": {"agree": 1, "disagree": 0}}, "all methods": {"on_each_member's_sign": {"agree": 2, "disagree": 0}, "on_each_pair's_order": {"agree": 0, "disagree": 1}}, "HSE06-D3(BJ) against r²SCAN+rVV10": {"on_each_member's_sign": {"agree": 2, "disagree": 0}, "on_each_pair's_order": {"agree": 1, "disagree": 0}, "mean_difference": -0.26, "mean_absolute_difference_as_percent_of_the_mean_size": 7.2, "mean_absolute_difference_in_changes_between_members_as_percent_of_their_mean_size": 65.1}, "rev-vdW-DF2 against r²SCAN+rVV10": {"on_each_member's_sign": {"agree": 2, "disagree": 0}, "on_each_pair's_order": {"agree": 1, "disagree": 0}, "mean_difference": -0.605, "mean_absolute_difference_as_percent_of_the_mean_size": 16.7, "mean_absolute_difference_in_changes_between_members_as_percent_of_their_mean_size": 67.4}, "ωB97M-V against r²SCAN+rVV10": {"on_each_member's_sign": {"agree": 2, "disagree": 0}, "on_each_pair's_order": {"agree": 1, "disagree": 0}, "mean_difference": -0.055, "mean_absolute_difference_as_percent_of_the_mean_size": 1.5, "mean_absolute_difference_in_changes_between_members_as_percent_of_their_mean_size": 25.6}, "RPBE against r²SCAN+rVV10": {"on_each_member's_sign": {"agree": 2, "disagree": 0}, "on_each_pair's_order": {"agree": 0, "disagree": 1}, "mean_difference": -1.86, "mean_absolute_difference_as_percent_of_the_mean_size": 51.4, "mean_absolute_difference_in_changes_between_members_as_percent_of_their_mean_size": 267.4}}}, {"quantity": "the energy of the whole removal from this site, in eV", "methods_and_checks": ["A model of a step in thermal atomic layer etching. Materials and reagents are varied systematically, so this pair needn't be a known or workable etch. Each value is the energy of its equation's right side less the left, so a large positive one is a very unfavourable step. What isn't in square brackets is a gas. Each gas is the one written molecule, though some would condense or form dimers, as those of Al and Ga do strongly. Plane-wave PAW DFT, with no zero-point terms. Learned potentials proposed the structures, r²SCAN+rVV10 converged them, and any other method is a single point on those. RPBE has no dispersion term, so can put a state that dispersion binds, as it does a large adsorbed molecule, far too high. This sort of step hasn't been checked against measurements on surfaces. With two or more ligands on the atom, one search alone can miss a far lower form. "], "members": [{"member": "1", "note": "[surface] + NH₃ → [vacancy] + ZnF₂(NH₃). Around the vacancy, 1 of the surface's own O has changed site. That state's energy includes this, on which the methods can differ much. The whole face can rebuild to a lower form.", "r²SCAN+rVV10": 1.78, "HSE06-D3(BJ)": 1.66, "rev-vdW-DF2": 1.38, "RPBE": 0.74, "ωB97M-V": 1.74}, {"member": "2", "note": "[surface] + 2 NH₃ → [vacancy] + ZnF₂(NH₃)₂. Around the vacancy, 1 of the surface's own O has changed site. That state's energy includes this, on which the methods can differ much. The whole face can rebuild to a lower form.", "r²SCAN+rVV10": 0.92, "HSE06-D3(BJ)": 0.87, "rev-vdW-DF2": 0.66, "RPBE": 0.24, "ωB97M-V": 0.94}], "agreement": {"margin": 0.03, "all methods but RPBE": {"on_each_member's_sign": {"agree": 2, "disagree": 0}, "on_each_pair's_order": {"agree": 1, "disagree": 0}}, "all methods": {"on_each_member's_sign": {"agree": 2, "disagree": 0}, "on_each_pair's_order": {"agree": 1, "disagree": 0}}, "HSE06-D3(BJ) against r²SCAN+rVV10": {"on_each_member's_sign": {"agree": 2, "disagree": 0}, "on_each_pair's_order": {"agree": 1, "disagree": 0}, "mean_difference": -0.085, "mean_absolute_difference_as_percent_of_the_mean_size": 6.3, "mean_absolute_difference_in_changes_between_members_as_percent_of_their_mean_size": 8.1}, "rev-vdW-DF2 against r²SCAN+rVV10": {"on_each_member's_sign": {"agree": 2, "disagree": 0}, "on_each_pair's_order": {"agree": 1, "disagree": 0}, "mean_difference": -0.33, "mean_absolute_difference_as_percent_of_the_mean_size": 24.4, "mean_absolute_difference_in_changes_between_members_as_percent_of_their_mean_size": 16.3}, "ωB97M-V against r²SCAN+rVV10": {"on_each_member's_sign": {"agree": 2, "disagree": 0}, "on_each_pair's_order": {"agree": 1, "disagree": 0}, "mean_difference": -0.01, "mean_absolute_difference_as_percent_of_the_mean_size": 2.2, "mean_absolute_difference_in_changes_between_members_as_percent_of_their_mean_size": 7.0}, "RPBE against r²SCAN+rVV10": {"on_each_member's_sign": {"agree": 2, "disagree": 0}, "on_each_pair's_order": {"agree": 1, "disagree": 0}, "mean_difference": -0.86, "mean_absolute_difference_as_percent_of_the_mean_size": 63.7, "mean_absolute_difference_in_changes_between_members_as_percent_of_their_mean_size": 41.9}}}]}